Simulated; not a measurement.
{"series": "Pairs of Zr on a site of Al with a defect on a site of O in α-Al2O3, at the charge +1", "what_changes": "the partner", "about": "These values are gathered from the members' own records, and the series may have further members that aren't given here. A pair of members is compared in the methods that have both. The methods disagree on it if two put it in opposite orders, each by more than any stated margin, and it's otherwise too close to tell if one is within that margin. Signs are counted likewise. A percentage is null where the mean size is within the margin. Agreement between methods doesn't show that they're right.", "quantities": [{"quantity": "the relaxation volume with the Fermi level tied to the conduction band's edge, in Å³", "methods_and_checks": ["Plane-wave PAW DFT, from supercells' stresses, with each method on its own lattice. Against measurements, and as a share of their mean size, HSE06 missed the volumes of 12 dopants in Si, Ge, GaAs and diamond by 20% on average, the pressure shifts of 16 levels in Si, Ge, GaAs and InP by 19%, and the traceless dipoles of 6 defects in Si and diamond by 26%, with every clear sign right. Most of those levels' shifts are largely the band's own. No other host was checked, and so no oxide or nitride."], "members": [{"member": "C on a site of O", "HSE06": 23.3, "DD-r²SCAN": 23.2, "r²SCAN": 23.4}, {"member": "Cl on a site of O", "HSE06": 30.5, "DD-r²SCAN": 30.3, "r²SCAN": 30.6}, {"member": "F on a site of O", "HSE06": 21.6, "DD-r²SCAN": 21.2, "r²SCAN": 21.6}, {"member": "N on a site of O", "HSE06": 20.7, "DD-r²SCAN": 20.6, "r²SCAN": 20.6}], "agreement": {"margin": 0.7, "all methods": {"on_each_member's_sign": {"agree": 4, "disagree": 0}, "on_each_pair's_order": {"agree": 5, "disagree": 0, "too_close_to_tell": 1}}, "DD-r²SCAN against HSE06": {"on_each_member's_sign": {"agree": 4, "disagree": 0}, "on_each_pair's_order": {"agree": 5, "disagree": 0, "too_close_to_tell": 1}, "mean_difference": -0.2, "mean_absolute_difference_as_percent_of_the_mean_size": 0.8, "mean_absolute_difference_in_changes_between_members_as_percent_of_their_mean_size": 3.2}, "r²SCAN against HSE06": {"on_each_member's_sign": {"agree": 4, "disagree": 0}, "on_each_pair's_order": {"agree": 6, "disagree": 0}, "mean_difference": 0.025, "mean_absolute_difference_as_percent_of_the_mean_size": 0.3, "mean_absolute_difference_in_changes_between_members_as_percent_of_their_mean_size": 2.3}}}]}